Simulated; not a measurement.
{"material": "P4/nmm Bi₂OS₂(001) on Fm-3m SrF₂(110)", "family": "junctions of semiconductors and insulators", "design": {"substrate": "SrF2", "film": "Bi2OS2", "fit": 1}, "method": "One abrupt interface between two stoichiometric slabs in vacuum, at 0 K, with the film strained to the substrate. Indices are on the axes of each space group's standard setting. Each crystal was relaxed beforehand in r²SCAN+rVV10 in VASP. The learned potential PET-MAD ranked its faces and endings, and with D3 chose the arrangement, and but for magnetic metals and some other magnets set the film's thinning and inner displacements and each slab's far face, which DFT holds as they are. r²SCAN+rVV10 in our DFT code (PAW, 480 eV, dipole correction) relaxed up to 6 Å on each side of the interface, and the same atoms of each slab alone, for up to three pairs of endings. The values are those of the pair with the highest work of separation less the cost of its two cuts, which is the potential's less what the bare slabs gain in DFT. Band edges are those of the unstrained bulk crystals in HSE06, plus any spin–orbit shift, lined up by the atoms' potentials in each slab's middle, and followed to the interface along any field there. The spin–orbit shifts of Bi₂OS₂ are HSE06's own, on that build. They're how far the whole zone's edges move, against the mean potential, when the coupling is turned on. The spin–orbit shifts of SrF₂ are from r²SCAN in VASP.", "check_against_measurements": {"summary": "The valence offsets were compared with published measurements on 103 pairs, whatever face was measured, and the conduction offsets on 40, many of them derived from measured gaps. They were 0.91 and 0.93 eV off (root mean square). Half of the valence offsets were within 0.38 eV, but 19 missed by over 1 eV, and the worst by 3.9 eV. Sorted afterwards, those with a face that is said to be made neutral by a partly filled plane, or with a warning of a field, did no better than predicting no change, and those with a gap of over 6 eV were about 1.2 eV off. The work and the dipole are unchecked. About a fifth of the library was added after this comparison: most of its magnets, ordered alloys and semimetals, every crystal of over 24 atoms, and those with Pr, Nd or a noble gas.", "properties": {"valence offset": {"bar": "missed, with a mean error in a change of 0.92 eV, against a bar of 0.35 and 1.76 for predicting no change", "least_change_taken_as_resolved": "0.95 eV"}, "conduction offset": {"bar": "missed, with a mean error in a change of 0.70 eV, against a bar of 0.35 and 1.42 for predicting no change", "least_change_taken_as_resolved": "0.95 eV"}}}, "known_limit": "Our DFT code often warns that a k-mesh, which is shifted off Γ, lacks the crystal's symmetry. For 107 bulk crystals with that warning, the HSE06 gaps were within 0.1 eV of VASP's. Its effect on the slabs is untested.", "warnings": ["Nothing tests how far the two crystals would react in time, or whether this interface could be grown. Other faces, endings or oxygen contents can give very different values."], "caution": "Some of these results are doubtful; see the notes after them.", "substrate": {"formula": "SrF2", "space_group": "Fm-3m", "lattice_lengths_A": [5.774, 5.774, 5.774], "face": "(110)", "cells_in_the_ending": 1, "outer_planes_before_relaxing": "SrF₂, SrF₂ at 2.0 Å", "on_the_relaxed_bare_face": "each element's outermost atom lies at a depth of 0.0 Å for F and 0.1 Å for Sr", "hse06_gap_eV": 9.07, "r2scan_rvv10_gap_without_spin_orbit_coupling_eV": 7.5, "spin_orbit_coupling_included": true, "bare_ionisation_energy_eV": 8.58, "bare_electron_affinity_eV": -0.49}, "film": {"formula": "Bi2OS2", "space_group": "P4/nmm", "lattice_lengths_A": [3.951, 3.951, 13.92], "face": "(001)", "cells_in_the_ending": 1, "outer_planes_before_relaxing": "S, Bi at 0.4 Å, S at 2.9 Å", "on_the_relaxed_bare_face": "each element's outermost atom lies at a depth of 0.0 Å for S, 0.3 Å for Bi and 5.4 Å for O", "note": "The lattice lengths are the unstrained crystal's, and the bare levels the strained film's.", "hse06_gap_eV": 0.66, "r2scan_rvv10_gap_without_spin_orbit_coupling_eV": 1.16, "spin_orbit_coupling_included": true, "bare_ionisation_energy_eV": 5.41, "bare_electron_affinity_eV": 4.74}, "fit": "3 cells of Bi₂OS₂(001) on 2 of SrF₂(110), with [100] along [1-10], in 47.1 Å² and 114 atoms; the film is strained by +3.3% and −2.6% in the plane and −0.2% along its normal", "values": {"valence_offset_eV": 4.22, "conduction_offset_eV": -4.19, "work_of_separation_J_per_m2": 0.54, "shortest_distance_across_A": 2.9, "interface_dipole_eV": 1.04, "alignment": "straddling (type I), with the lower conduction edge in Bi₂OS₂ and the higher valence edge in Bi₂OS₂"}, "standard_errors": {}, "definitions": {"valence_offset_eV": "The film's valence edge less the substrate's.", "conduction_offset_eV": "The film's conduction edge less the substrate's.", "work_of_separation_J_per_m2": "The energy to part the interface into two relaxed slabs, with the film still strained.", "shortest_distance_across_A": "The shortest distance between an atom of the substrate and one of the film.", "interface_dipole_eV": "How far joining raises the film's levels against the substrate's, from where a common vacuum level puts them."}, "search": ["the learned potential PET-MAD, with D3's dispersion, relaxed 32 placings, and has a work of separation of 0.57 J/m² for this one", "SrF₂ ends, before relaxing and in one cell of its face, in SrF₂, SrF₂ at 2.0 Å", "Bi₂OS₂ ends, before relaxing and in one cell of its face, in S, Bi at 0.4 Å, S at 2.9 Å"], "other_endings": [], "bonding": "shortest distance across 2.90 Å (Bi–F, the film's atom first); contacts within 1.17 times their covalent radii and 0.7 Å of both atoms' shortest: S–Sr 6.4 per nm² at 3.02–3.45 Å, Bi–Sr 4.2 per nm² at 3.77–3.80 Å", "structure": {"cell_A": [[4.083, 0.0, 0.0], [0.0, 11.548, 0.0], [0.0, 0.0, 57.6]], "symbols": "Sr F F Sr F F Sr F F Sr F F Sr F F Sr F F Sr F F Sr F F Sr F F Sr F F Sr F F Sr F F Sr F F Sr F F Sr F F Sr F F Sr F F Sr F F S Bi S Bi O O Bi S Bi S S Bi S Bi O O Bi S Bi S S Bi S Bi O O Bi S Bi S S Bi S Bi O O Bi S Bi S S Bi S Bi O O Bi S Bi S S Bi S Bi O O Bi S Bi S", "substrate_atoms": 54, "positions_from_the_learned_potential_A": [[4.08, 11.55, 7.11], [2.04, 1.35, 6.98], [2.04, 4.42, 6.97], [2.04, 2.89, 8.93], [0.0, 4.33, 9.02], [0.0, 1.45, 9.02], [4.08, 0.0, 11.05], [2.04, 1.45, 11.02], [2.04, 4.33, 11.02], [2.04, 2.89, 13.08], [0.0, 4.33, 13.08], [0.0, 1.44, 13.08], [0.0, 0.0, 15.12], [2.04, 1.44, 15.12], [2.04, 4.33, 15.12], [2.04, 2.89, 17.16], [0.0, 4.33, 17.16], [0.0, 1.44, 17.16], [0.0, 0.01, 19.18], [2.04, 1.45, 19.22], [2.04, 4.32, 19.21], [2.04, 2.91, 21.32], [0.0, 4.33, 21.22], [0.0, 1.46, 21.24], [4.08, 11.53, 23.13], [2.04, 1.38, 23.37], [2.05, 4.43, 23.26], [4.08, 5.77, 7.11], [2.04, 7.13, 6.98], [2.04, 10.19, 6.97], [2.04, 8.66, 8.93], [0.0, 10.1, 9.02], [0.0, 7.22, 9.02], [4.08, 5.77, 11.05], [2.04, 7.22, 11.02], [2.04, 10.1, 11.02], [2.04, 8.66, 13.08], [0.0, 10.1, 13.08], [0.0, 7.22, 13.08], [0.0, 5.77, 15.12], [2.04, 7.22, 15.12], [2.04, 10.1, 15.12], [2.04, 8.66, 17.16], [0.0, 10.1, 17.16], [0.0, 7.22, 17.16], [0.0, 5.77, 19.18], [2.04, 7.22, 19.21], [2.04, 10.11, 19.21], [2.04, 8.65, 21.29], [0.0, 10.09, 21.22], [0.0, 7.23, 21.2], [0.01, 5.79, 23.14], [2.05, 7.15, 23.24], [2.04, 10.14, 23.35], [2.16, 9.48, 50.63], [4.05, 11.4, 50.29], [0.01, 11.4, 47.81], [2.05, 9.47, 46.48], [2.05, 11.4, 45.2], [0.01, 9.47, 45.25], [0.01, 11.4, 43.97], [2.05, 9.47, 42.62], [2.05, 9.47, 40.12], [0.01, 11.4, 39.77], [2.05, 9.47, 36.78], [0.01, 11.4, 36.43], [0.01, 11.4, 33.93], [2.05, 9.47, 32.58], [2.05, 11.4, 31.3], [0.01, 9.47, 31.36], [0.01, 11.4, 30.08], [2.05, 9.45, 28.72], [2.02, 9.44, 26.21], [0.04, 11.4, 26.15], [2.16, 5.63, 50.63], [4.05, 7.55, 50.29], [0.01, 7.55, 47.81], [2.05, 5.62, 46.48], [2.05, 7.55, 45.2], [0.01, 5.63, 45.25], [0.01, 7.55, 43.97], [2.05, 5.63, 42.62], [2.05, 5.63, 40.12], [0.01, 7.55, 39.77], [2.05, 5.62, 36.78], [0.01, 7.55, 36.43], [0.01, 7.55, 33.93], [2.05, 5.62, 32.58], [2.05, 7.55, 31.3], [0.01, 5.63, 31.36], [0.01, 7.55, 30.08], [2.05, 5.62, 28.81], [2.03, 5.61, 26.34], [0.04, 7.51, 25.98], [2.16, 1.78, 50.63], [4.05, 3.71, 50.29], [0.01, 3.7, 47.81], [2.05, 1.77, 46.48], [2.05, 3.7, 45.2], [0.01, 1.78, 45.25], [0.01, 3.7, 43.97], [2.05, 1.78, 42.62], [2.05, 1.78, 40.12], [0.01, 3.7, 39.77], [2.05, 1.77, 36.78], [0.01, 3.7, 36.43], [0.01, 3.7, 33.93], [2.05, 1.77, 32.58], [2.05, 3.7, 31.3], [0.01, 1.78, 31.36], [0.01, 3.7, 30.08], [2.05, 1.8, 28.74], [2.03, 1.82, 26.24], [0.04, 3.73, 25.95]], "relaxed_positions_A": [[4.08, 11.55, 7.11], [2.04, 1.35, 6.98], [2.04, 4.42, 6.97], [2.04, 2.89, 8.93], [0.0, 4.33, 9.02], [0.0, 1.45, 9.02], [4.08, 0.0, 11.05], [2.04, 1.45, 11.02], [2.04, 4.33, 11.02], [2.04, 2.89, 13.08], [0.0, 4.33, 13.08], [0.0, 1.44, 13.08], [0.0, 0.0, 15.12], [2.04, 1.44, 15.12], [2.04, 4.33, 15.12], [2.04, 2.89, 17.16], [0.0, 4.33, 17.16], [0.0, 1.44, 17.16], [0.0, 0.0, 19.17], [2.04, 1.45, 19.22], [2.04, 4.32, 19.21], [2.04, 2.91, 21.31], [0.0, 4.33, 21.2], [0.0, 1.46, 21.22], [4.08, 11.53, 23.12], [2.04, 1.38, 23.35], [2.05, 4.43, 23.24], [4.08, 5.77, 7.11], [2.04, 7.13, 6.98], [2.04, 10.19, 6.97], [2.04, 8.66, 8.93], [0.0, 10.1, 9.02], [0.0, 7.22, 9.02], [4.08, 5.77, 11.05], [2.04, 7.22, 11.02], [2.04, 10.1, 11.02], [2.04, 8.66, 13.08], [0.0, 10.1, 13.08], [0.0, 7.22, 13.08], [0.0, 5.77, 15.12], [2.04, 7.22, 15.12], [2.04, 10.1, 15.12], [2.04, 8.66, 17.16], [0.0, 10.1, 17.16], [0.0, 7.22, 17.16], [0.0, 5.77, 19.17], [2.04, 7.22, 19.2], [2.04, 10.11, 19.21], [2.04, 8.64, 21.28], [0.0, 10.09, 21.21], [0.0, 7.23, 21.19], [0.01, 5.79, 23.14], [2.05, 7.15, 23.22], [2.04, 10.14, 23.33], [2.15, 9.47, 50.62], [4.04, 11.4, 50.28], [-0.0, 11.39, 47.79], [2.04, 9.47, 46.46], [2.04, 11.39, 45.18], [0.0, 9.47, 45.24], [0.0, 11.39, 43.96], [2.04, 9.47, 42.61], [2.04, 9.47, 40.1], [0.0, 11.4, 39.76], [2.04, 9.47, 36.76], [-0.0, 11.39, 36.42], [0.0, 11.39, 33.91], [2.04, 9.47, 32.57], [2.04, 11.39, 31.29], [0.0, 9.47, 31.34], [0.0, 11.39, 30.06], [2.04, 9.44, 28.7], [2.02, 9.43, 26.19], [0.04, 11.4, 26.13], [2.15, 5.62, 50.62], [4.04, 7.55, 50.28], [-0.0, 7.54, 47.79], [2.04, 5.62, 46.46], [2.04, 7.54, 45.18], [0.0, 5.62, 45.24], [0.0, 7.54, 43.96], [2.04, 5.62, 42.61], [2.04, 5.62, 40.1], [0.0, 7.55, 39.76], [2.04, 5.62, 36.76], [-0.0, 7.54, 36.42], [0.0, 7.54, 33.91], [2.04, 5.62, 32.57], [2.04, 7.54, 31.29], [0.0, 5.62, 31.34], [0.0, 7.54, 30.06], [2.04, 5.62, 28.78], [2.02, 5.61, 26.32], [0.04, 7.51, 25.94], [2.15, 1.77, 50.62], [4.04, 3.7, 50.28], [-0.0, 3.69, 47.79], [2.04, 1.77, 46.46], [2.04, 3.69, 45.18], [0.0, 1.77, 45.24], [0.0, 3.7, 43.96], [2.04, 1.77, 42.61], [2.04, 1.77, 40.1], [0.0, 3.7, 39.76], [2.04, 1.77, 36.76], [-0.0, 3.69, 36.42], [0.0, 3.69, 33.91], [2.04, 1.77, 32.57], [2.04, 3.69, 31.29], [0.0, 1.77, 31.34], [0.0, 3.7, 30.06], [2.04, 1.8, 28.72], [2.02, 1.82, 26.22], [0.04, 3.72, 25.9]], "largest_force_eV_per_A": 0.054}, "notes_on_the_results": {"warnings": ["The comparison with measurements had no search of the whole zone, and took every spin–orbit shift from r²SCAN, so it doesn't test how the edges of Bi₂OS₂ are found here."]}, "run_times": ["structure search with the learned potential PET-MAD and D3 (114 atoms): 155 s on 16 vCPUs (Intel Xeon).", "r²SCAN+rVV10 potentials and edges of a bulk crystal in our DFT code, 2 runs (3 to 10 atoms): 5 to 8 s each on 16 vCPUs (AMD EPYC, Intel Xeon).", "HSE06 band edges of a bulk crystal in our DFT code, 2 runs (3 to 10 atoms): 9 s each on 16 vCPUs (AMD EPYC, Intel Xeon).", "r²SCAN+rVV10 relaxation of a slab in our DFT code, 3 runs (54 to 114 atoms): 23 to 200 s each on 16 vCPUs (AMD EPYC).", "r²SCAN+rVV10 single point of a slab in our DFT code, 3 runs (54 to 114 atoms): 21 to 96 s each on 16 vCPUs (AMD EPYC).", "HSE06 band edges of SrF₂, at listed points and over the zone, in our DFT code (3 atoms): 7 s on 16 vCPUs (AMD EPYC).", "HSE06 band edges of Bi₂OS₂, at listed points and over the zone, in our DFT code (10 atoms): 23 s on 16 vCPUs (Intel Xeon).", "HSE06 band edges of Bi₂OS₂ over the zone, without and with spin–orbit coupling, each started from r²SCAN, in our DFT code (10 atoms): 63 s on 16 vCPUs (Intel Xeon)."]}